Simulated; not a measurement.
{"series": "Selective deposition: MoO₂Cl₂ [dichlorodioxomolybdenum] on a layer of each inhibitor on amorphous Si₃N₄ with 4.3 NH₂ and 4.3 NH per nm²", "what_changes": "the inhibitor", "about": "These values are gathered from the members' own records, and the series may have further members that aren't given here. A pair of members is compared in the methods that have both. The methods disagree on it if two put it in opposite orders, each by more than any stated margin, and it's otherwise too close to tell if one is within that margin. Signs are counted likewise. A percentage is null where the mean size is within the margin. Agreement between methods doesn't show that they're right.", "quantities": [{"quantity": "the whole precursor's adsorption energy on the full layer, in eV", "methods_and_checks": ["Plane-wave PAW DFT on slabs in the DFT code. Learned potentials proposed the structures, r²SCAN+rVV10 converged them, and any other method is a single point on those. Energies have no zero-point terms. Each member has the fastest of its searched reactions, by transition-state theory at 250 °C and 10 Pa, so the sort can change along the series. A product can fall back until its by-product leaves, or until a further step uses it up, which is assumed to take a second. An H atom that splits off an arriving molecule on a metal is assumed not to return. The layer is one packing in a small periodic cell, on an ideal slab, and a missing molecule repeats in every cell. A real layer has a range of gaps, and boundaries and dirt, and can spread aside to make room. A co-reactant can also change it, as by hydrolysing a silane's remaining ligands. So these numbers don't say whether a real film grows. No barrier in a layer has been checked against a measurement. Forty cases on layers were searched again, from another seed and with twice the effort. In r²SCAN+rVV10, 76 bound states moved by 0.06 eV on average (5% of the binding), and three were lower by 0.2 to 0.9 eV. 126 reactions' tops moved by 0.15 eV (13% of their mean distance from the gas's level): 12 were lower by 0.2 to 1.3 eV, and 14 higher by 0.2 to 1.0. So the fastest rate at 250 °C moved over a hundredfold on 17 of 75 faces. Both searches share their potentials and their rules for sites, and can miss the same path. These are calculated steps on ideal slabs, and no forecast of whether or where a film grows, even where the methods agree. A rule that we built on such steps called 22 of 50 published cases of selective deposition rightly (44%), where always saying “no selectivity” gets 25."], "members": [{"member": "AcOH [acetic acid]", "r²SCAN+rVV10": -1.16, "rev-vdW-DF2": -0.89, "optB88-vdW": -1.13, "HSE06-D3(BJ)": -1.2, "ωB97M-V": -1.29}, {"member": "BuNH₂ [butylamine]", "r²SCAN+rVV10": -1.83, "rev-vdW-DF2": -1.63, "optB88-vdW": -1.85, "HSE06-D3(BJ)": -1.96}, {"member": "CF₃COOH [trifluoroacetic acid]", "r²SCAN+rVV10": -0.83, "rev-vdW-DF2": -0.54, "optB88-vdW": -0.83, "HSE06-D3(BJ)": -0.84, "ωB97M-V": -0.82}, {"member": "HBpin [pinacolborane]", "r²SCAN+rVV10": -0.91, "rev-vdW-DF2": -0.62, "optB88-vdW": -0.88, "HSE06-D3(BJ)": -1.08}, {"member": "HCOOH [formic acid]", "r²SCAN+rVV10": -0.99, "rev-vdW-DF2": -0.75, "optB88-vdW": -0.95, "HSE06-D3(BJ)": -1.09}, {"member": "Hacac [acetylacetone (enol)]", "r²SCAN+rVV10": -1.01, "rev-vdW-DF2": -0.84, "optB88-vdW": -1.0, "HSE06-D3(BJ)": -1.0}, {"member": "Hhfac [hexafluoroacetylacetone (enol)]", "r²SCAN+rVV10": -0.48, "rev-vdW-DF2": -0.33, "optB88-vdW": -0.53, "HSE06-D3(BJ)": -0.45}, {"member": "Hthd [2,2,6,6-tetramethyl-3,5-heptanedione (enol)]", "r²SCAN+rVV10": -0.4, "rev-vdW-DF2": -0.35, "optB88-vdW": -0.52, "HSE06-D3(BJ)": -0.46}, {"member": "MeSO₃H [methanesulfonic acid]", "r²SCAN+rVV10": -0.8, "rev-vdW-DF2": -0.58, "optB88-vdW": -0.81, "HSE06-D3(BJ)": -0.89, "ωB97M-V": -0.86}, {"member": "OctPO₃H₂ [octylphosphonic acid]", "r²SCAN+rVV10": -0.39, "rev-vdW-DF2": -0.28, "optB88-vdW": -0.48, "HSE06-D3(BJ)": -0.44}, {"member": "PhCOOH [benzoic acid]", "r²SCAN+rVV10": -0.42, "rev-vdW-DF2": -0.34, "optB88-vdW": -0.51, "HSE06-D3(BJ)": -0.5}, {"member": "PhSH [benzenethiol]", "r²SCAN+rVV10": -0.62, "rev-vdW-DF2": -0.41, "optB88-vdW": -0.63, "HSE06-D3(BJ)": -0.8, "ωB97M-V": -0.66}, {"member": "Si(nBu)(OH)₃ [butyltrihydroxysilane]", "r²SCAN+rVV10": -0.59, "rev-vdW-DF2": -0.32, "optB88-vdW": -0.59, "HSE06-D3(BJ)": -0.58, "ωB97M-V": -0.69}, {"member": "SiMe₂Cl₂ [dichlorodimethylsilane]", "r²SCAN+rVV10": -0.82, "rev-vdW-DF2": -0.55, "optB88-vdW": -0.77, "HSE06-D3(BJ)": -0.98}, {"member": "ethanedithiol [1,2-ethanedithiol]", "r²SCAN+rVV10": -0.7, "rev-vdW-DF2": -0.54, "optB88-vdW": -0.7, "HSE06-D3(BJ)": -0.76, "ωB97M-V": -0.75}, {"member": "nPrCOOH [butanoic acid]", "r²SCAN+rVV10": -0.97, "rev-vdW-DF2": -0.75, "optB88-vdW": -0.98, "HSE06-D3(BJ)": -1.13}, {"member": "phenol", "r²SCAN+rVV10": -1.35, "rev-vdW-DF2": -1.19, "optB88-vdW": -1.4, "HSE06-D3(BJ)": -1.54}, {"member": "tBuCOOH [pivalic acid]", "r²SCAN+rVV10": -0.34, "rev-vdW-DF2": -0.28, "optB88-vdW": -0.42, "HSE06-D3(BJ)": -0.4}, {"member": "triazole [1,2,4-triazole]", "r²SCAN+rVV10": -1.27, "rev-vdW-DF2": -1.09, "optB88-vdW": -1.29, "HSE06-D3(BJ)": -1.33, "ωB97M-V": -1.31}]}, {"quantity": "the energy of the fastest reaction's top on the full layer, from the reactants, in eV"}, {"quantity": "the whole precursor's adsorption energy on the layer with one molecule missing, in eV", "methods_and_checks": ["Plane-wave PAW DFT on slabs in the DFT code. Learned potentials proposed the structures, r²SCAN+rVV10 converged them, and any other method is a single point on those. Energies have no zero-point terms. Each member has the fastest of its searched reactions, by transition-state theory at 250 °C and 10 Pa, so the sort can change along the series. A product can fall back until its by-product leaves, or until a further step uses it up, which is assumed to take a second. An H atom that splits off an arriving molecule on a metal is assumed not to return. The layer is one packing in a small periodic cell, on an ideal slab, and a missing molecule repeats in every cell. A real layer has a range of gaps, and boundaries and dirt, and can spread aside to make room. A co-reactant can also change it, as by hydrolysing a silane's remaining ligands. So these numbers don't say whether a real film grows. No barrier in a layer has been checked against a measurement. Forty cases on layers were searched again, from another seed and with twice the effort. In r²SCAN+rVV10, 76 bound states moved by 0.06 eV on average (5% of the binding), and three were lower by 0.2 to 0.9 eV. 126 reactions' tops moved by 0.15 eV (13% of their mean distance from the gas's level): 12 were lower by 0.2 to 1.3 eV, and 14 higher by 0.2 to 1.0. So the fastest rate at 250 °C moved over a hundredfold on 17 of 75 faces. Both searches share their potentials and their rules for sites, and can miss the same path. These are calculated steps on ideal slabs, and no forecast of whether or where a film grows, even where the methods agree. A rule that we built on such steps called 22 of 50 published cases of selective deposition rightly (44%), where always saying “no selectivity” gets 25."], "members": [{"member": "AcOH [acetic acid]", "r²SCAN+rVV10": -1.32, "rev-vdW-DF2": -1.07, "optB88-vdW": -1.29, "HSE06-D3(BJ)": -1.41, "ωB97M-V": -1.38}, {"member": "BuNH₂ [butylamine]", "r²SCAN+rVV10": -1.69, "rev-vdW-DF2": -1.48, "optB88-vdW": -1.67, "HSE06-D3(BJ)": -1.87}, {"member": "CF₃COOH [trifluoroacetic acid]", "r²SCAN+rVV10": -0.98, "rev-vdW-DF2": -0.78, "optB88-vdW": -1.01, "HSE06-D3(BJ)": -1.03, "ωB97M-V": -0.97}, {"member": "HBpin [pinacolborane]", "r²SCAN+rVV10": -1.47, "rev-vdW-DF2": -1.28, "optB88-vdW": -1.51, "HSE06-D3(BJ)": -1.7}, {"member": "HCOOH [formic acid]", "r²SCAN+rVV10": -1.15, "rev-vdW-DF2": -0.9, "optB88-vdW": -1.09, "HSE06-D3(BJ)": -1.25, "ωB97M-V": -1.25}, {"member": "Hacac [acetylacetone (enol)]", "r²SCAN+rVV10": -1.02, "rev-vdW-DF2": -0.82, "optB88-vdW": -1.06, "HSE06-D3(BJ)": -0.95, "ωB97M-V": -1.03}, {"member": "Hhfac [hexafluoroacetylacetone (enol)]", "r²SCAN+rVV10": -1.2, "rev-vdW-DF2": -0.98, "optB88-vdW": -1.22, "HSE06-D3(BJ)": -1.37}, {"member": "Hthd [2,2,6,6-tetramethyl-3,5-heptanedione (enol)]", "r²SCAN+rVV10": -1.08, "rev-vdW-DF2": -0.92, "optB88-vdW": -1.19, "HSE06-D3(BJ)": -1.33}, {"member": "MeSO₃H [methanesulfonic acid]", "r²SCAN+rVV10": -1.04, "rev-vdW-DF2": -0.89, "optB88-vdW": -1.11, "HSE06-D3(BJ)": -1.21, "ωB97M-V": -1.05}, {"member": "OctPO₃H₂ [octylphosphonic acid]", "r²SCAN+rVV10": -0.55, "rev-vdW-DF2": -0.44, "optB88-vdW": -0.66, "HSE06-D3(BJ)": -0.61, "ωB97M-V": -0.59}, {"member": "PhCOOH [benzoic acid]", "r²SCAN+rVV10": -0.62, "rev-vdW-DF2": -0.52, "optB88-vdW": -0.76, "HSE06-D3(BJ)": -0.76}, {"member": "PhSH [benzenethiol]", "r²SCAN+rVV10": -1.03, "rev-vdW-DF2": -0.86, "optB88-vdW": -1.07, "HSE06-D3(BJ)": -1.24, "ωB97M-V": -1.0}, {"member": "Si(nBu)(OH)₃ [butyltrihydroxysilane]", "r²SCAN+rVV10": -1.3, "rev-vdW-DF2": -1.09, "optB88-vdW": -1.35, "HSE06-D3(BJ)": -1.38, "ωB97M-V": -1.4}, {"member": "SiMe₂Cl₂ [dichlorodimethylsilane]", "r²SCAN+rVV10": -1.28, "rev-vdW-DF2": -1.06, "optB88-vdW": -1.26, "HSE06-D3(BJ)": -1.48}, {"member": "ethanedithiol [1,2-ethanedithiol]", "r²SCAN+rVV10": -0.84, "rev-vdW-DF2": -0.68, "optB88-vdW": -0.89, "HSE06-D3(BJ)": -1.09, "ωB97M-V": -0.96}, {"member": "nPrCOOH [butanoic acid]", "r²SCAN+rVV10": -0.86, "rev-vdW-DF2": -0.66, "optB88-vdW": -0.88, "HSE06-D3(BJ)": -0.88, "ωB97M-V": -0.88}, {"member": "phenol", "r²SCAN+rVV10": -1.45, "rev-vdW-DF2": -1.27, "optB88-vdW": -1.48, "HSE06-D3(BJ)": -1.71}, {"member": "tBuCOOH [pivalic acid]", "r²SCAN+rVV10": -1.04, "rev-vdW-DF2": -0.83, "optB88-vdW": -1.11, "HSE06-D3(BJ)": -1.16}, {"member": "triazole [1,2,4-triazole]", "r²SCAN+rVV10": -1.45, "rev-vdW-DF2": -1.24, "optB88-vdW": -1.43, "HSE06-D3(BJ)": -1.44, "ωB97M-V": -1.57}]}, {"quantity": "the energy of the fastest reaction's top on the layer with one molecule missing, from the reactants, in eV"}]}